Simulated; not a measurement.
{"film": "amorphous In₂O₃ (in cells of 150 atoms)", "atoms_in_a_cell": {"In": 60, "O": 90}, "method": "Plane-wave PAW calculations in our DFT code, on periodic amorphous cells of 52 to 72 metal atoms, which a learned potential quenched and r²SCAN relaxed. The other methods are single points there, and the nuclei are at rest. DD-PBE0 has 1/ε∞ of exact exchange, and HISS is a double range-separated hybrid. DD-RSH-CAM has Thomas and Fermi's range here, counting any filled outer d shells, which isn't fitted to ε(q) as the published method's is. In the gaps that share is 0.238 and that range 1.28 Å⁻¹, while for ε∞ DD-PBE0's share is 1.11 over r²SCAN's ε∞ of the cell. The structures are from the one k-point (¼, ¼, ¼), and the levels and masses from a 2×2×2 mesh that includes Γ. Permittivities are by perturbation theory, with the field on a shifted 2×2×2 mesh in r²SCAN, and at that one k-point in DD-PBE0, which lowered a hybrid's ε∞ by 1% in a cell of InGaZnO₄. The middle of the smooth cutoff is at 540 eV, or 510 in the hybrids and 570 in TASK, and the ageing's trials were at 330.", "film's_making": "The film is modelled by 6 cubic and periodic cells of 150 atoms, with no surface and no hydrogen of their own. They're fully oxidised (In at +3), so no cation dopes them, and they have no carriers. A learned potential cooled each from a melt, at 30 K/ps from 1,900 to 700 K, at no pressure. 6 more of this film's cells were dropped for beginning to crystallise. r²SCAN relaxed the cells to zero pressure, though a cube keeps a shear stress, mostly of 1 to 2 GPa, and aged them: it put a vacancy (neutral, and +2) or a proton at each O, or a hydride beside each metal atom, relaxed, undid that and relaxed again, and kept forms that were over 0.04 eV lower with no O–O or metal–metal bond. A wider search can still find lower ones. A sputtered or ALD film isn't made so, and its structure may differ.", "definitions": "The gap is from the highest filled level to the lowest empty one. The former is a localised tail state, so it isn't a Tauc gap. An edge's zero is the electrostatic potential within 0.5 Å of the O nuclei, less the free atom's, as a mean. It depends on the PAW datasets, so only changes between films in one method mean anything. Those aren't band offsets, since the zero moves with O's neighbours, as a core level does. The mass is the mean of three at the conduction band's minimum, with no carriers. The ions' part is harmonic and at fixed strain, and one soft mode can raise it greatly, so a film's is its cells' median. A metal atom is bonded to each O within 2.65 Å for In. The number of atoms that a state is spread over is the inverse of the sum of their shares' squares. Bragg strength is the mean of the three largest |⟨exp(ik·r)⟩|², and crystal-like atoms are counted by Steinhardt's q₆, each for the more ordered of the cations and the anions. A cell that passed 0.35 or 25% was dropped.", "known_errors": "The following tests are of the same methods in amorphous In–Ga–Zn oxides, and not in this film. In one cell of InGaZnO₄, Γ alone gave gaps within 0.05 eV (1.1%) of this mesh's in r²SCAN, TASK, HSE06, PBE0, DD-RSH-CAM and G₀W₀, and finer meshes raised r²SCAN's ε∞ by 0.4%. G₀W₀'s gap there, at Γ, was 21% wider from HSE06 than from r²SCAN. Before any ageing, eight cells of InGaZnO₄ that were three times as large had mean gaps at Γ 11 ± 4% narrower in r²SCAN and 7 ± 2% in HSE06 than eight of 168 atoms (with standard errors). So the gap isn't converged in size, probably since a larger cell holds a deeper tail state. In r²SCAN those cells were 1.3 ± 0.8% denser, and their mean bonds 0.1 to 0.2% longer. For ten cells drawn at random across the films, r²SCAN in VASP (at 600 eV, with its own PAW datasets) gave gaps at Γ 1.2 to 2.7% narrower than our DFT code's, and pressures of 0.8 to 1.1 GPa, which our DFT code's stiffnesses turn into 0.8 to 1.2% more volume. With harder datasets, at 750 eV and Γ alone, one of them had −0.6 GPa.", "lab_check": "Measured amorphous oxides with Sn, Si or Mg were compared with the nearest of our films, or with a mean of two. Films with W, Al, Hf or any other added cation weren't checked, nor were any masses, edges or permittivities. Four densities, of In–Si and In–Sn oxides, were 7.2% off in r²SCAN (root mean square), and their changes by 60% of the measured ones, which misses our bars of 5 and 50%. In–Si's three were 5 to 9% too high and In–Sn's 4% too low, but they were measured in different ways. With no bar set, ours were 16 and 21% denser than an ALD Sn–Zn oxide and SnO₂ from solution. The peaks of nine In–O, Sn–O and Zn–O bond lengths were 0.8% off (root mean square), within our bar of 2%. Against six measured gaps of oxides with Sn or Mg, HSE06's were 17 to 45% too narrow (31% on average), which misses our bar of 15%, r²SCAN's 63% and TASK's 36%, while DD-RSH-CAM's were on average 18% too wide. HISS's and DD-PBE0's were 12 and 15% off, either way (root mean squares). No method gave the changes from film to film better than guessing none, though the papers' ways of reading a gap differ by about as much as their films do. A measured gap is an extrapolated onset, which leaves out the tail states that set these.", "network_in_r²SCAN": {"percent_of_atoms_by_their_number_of_bonds": {"In": {"5": 38, "6": 59, "7": 3}, "O": {"3": 24, "4": 75, "5": 1}}, "bonds'_quartiles_Å": {"In–O": [2.12, 2.173, 2.241]}, "percent_of_linked_polyhedra_that_share": {"a corner": 67, "an edge": 32, "a face": 1}, "radius_of_a_cell's_widest_void_to_the_nuclei_Å": 2.4, "Bragg_strength": 0.27, "percent_of_crystal-like_atoms": 5, "mean_Bader_charges_e": {"In": 1.93, "O": -1.29}}, "edge_states_in_HSE06": {"highest_filled": {"atoms_that_it_is_spread_over": 11, "percent_on": {"In": 6, "O": 94}}, "lowest_empty": {"atoms_that_it_is_spread_over": 140, "percent_on": {"In": 48, "O": 52}}}, "warnings_on_these_values": ["permittivities: soft_polar_mode (in 5 of 6 cells)", "DD-PBE0's ε∞: coarse_field_mesh (in 6 of 6 cells)"], "values": {"gap, in eV": {"mean": {"r²SCAN": 0.93, "TASK": 1.8, "HSE06": 1.87, "HISS": 2.8, "DD-PBE0": 2.44, "DD-RSH-CAM": 3.13}, "standard_deviation_over_cells": {"r²SCAN": 0.1, "TASK": 0.12, "HSE06": 0.09, "HISS": 0.09, "DD-PBE0": 0.09, "DD-RSH-CAM": 0.08}}, "valence edge against a reference at the O atoms, in eV": {"mean": {"r²SCAN": -10.43, "TASK": -10.97, "HSE06": -11.13, "HISS": -12.18, "DD-PBE0": -11.46, "DD-RSH-CAM": -12.19}, "standard_deviation_over_cells": {"r²SCAN": 0.1, "TASK": 0.12, "HSE06": 0.09, "HISS": 0.09, "DD-PBE0": 0.09, "DD-RSH-CAM": 0.09}}, "conduction edge against a reference at the O atoms, in eV": {"mean": {"r²SCAN": -9.5, "TASK": -9.16, "HSE06": -9.27, "HISS": -9.38, "DD-PBE0": -9.02, "DD-RSH-CAM": -9.05}, "standard_deviation_over_cells": {"r²SCAN": 0.02, "TASK": 0.03, "HSE06": 0.02, "HISS": 0.02, "DD-PBE0": 0.02, "DD-RSH-CAM": 0.02}}, "electron's effective mass, in m₀": {"mean": {"r²SCAN": 0.179, "TASK": 0.226, "HSE06": 0.202}, "standard_deviation_over_cells": {"r²SCAN": 0.004, "TASK": 0.005, "HSE06": 0.004}}, "optical permittivity ε∞": {"mean": {"r²SCAN": 4.65, "DD-PBE0": 4.2}, "standard_deviation_over_cells": {"r²SCAN": 0.05, "DD-PBE0": 0.05}}, "ions' part of the static permittivity": {"median": {"r²SCAN": 12.4}, "standard_deviation_over_cells": {"r²SCAN": 1.2}}, "density, in g/cm³": {"mean": {"r²SCAN": 7.01}, "standard_deviation_over_cells": {"r²SCAN": 0.08}}, "mean In–O bond, in Å": {"mean": {"r²SCAN": 2.19}, "standard_deviation_over_cells": {"r²SCAN": 0.004}}, "mean number of bonds of In": {"mean": {"r²SCAN": 5.65}, "standard_deviation_over_cells": {"r²SCAN": 0.05}}, "mean number of bonds of O": {"mean": {"r²SCAN": 3.77}, "standard_deviation_over_cells": {"r²SCAN": 0.03}}}, "ageing_in_r²SCAN": {"trials": 3127, "distinct_lower_forms_found,_summed_over_their_rounds": 11, "lower_forms_taken": 6, "each_cell's_fall_in_energy_eV": [0.0, 0.0, 0.15, 0.46, 0.15, 0.73], "like_trials_afterwards_at_random_sites": 144, "falls_of_over_0.04_eV_in_those": []}, "note_on_the_runs": "A run of the ageing, or of its test, holds up to about 50 relaxations, of which only the longest gives the steps and atoms below. A figure in a warning there is one run's.", "run_times": ["anneals by molecular dynamics, and relaxations with a learned potential, and not DFT, 10 runs (150 atoms): 84 to 681 s each on one shared H100.", "r²SCAN relaxation of the atoms and the volume, in our DFT code, 12 runs (150 atoms): 31 to 115 s each on 16 vCPUs (AMD EPYC, AMD EPYC 9755, Intel Xeon).", "rough r²SCAN relaxations that age the cell, in our DFT code, 1044 runs (149 to 151 atoms): 103 to 1,622 s each on 8 vCPUs (AMD EPYC, AMD EPYC 9755, Intel Xeon).", "permittivities by perturbation theory, in r²SCAN and then DD-PBE0, in our DFT code, 6 runs (150 atoms): 64 to 81 s each on one H100.", "single points in r²SCAN, TASK, HSE06, HISS, DD-PBE0, DD-RSH-CAM, with the search for lower states, in our DFT code, 6 runs (150 atoms): 139 to 218 s each on one H100.", "effective masses by perturbation theory, in r²SCAN, TASK and HSE06, in our DFT code, 6 runs (150 atoms): 19 to 28 s each on one H100.", "r²SCAN relaxations that test the cell's ageing, in our DFT code, 6 runs (149 to 151 atoms): 960 to 2,590 s each on 16 vCPUs (AMD EPYC, Intel Xeon).", "r²SCAN relaxations of the ageing's lower forms, in our DFT code, 6 runs (150 atoms): 30 to 72 s each on 16 vCPUs (AMD EPYC, AMD EPYC 9755, Intel Xeon 6975P-C)."]}